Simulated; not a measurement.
{"reaction": "SiCl3CH2CH3 + Zn(C2H5)2 → SiCl2(CH2CH3)2 + Zn(C2H5)Cl", "what": "Exchange of ligands in the gas: Cl on Si changes places with C2H5 on the Zn of Zn(C2H5)2.", "about": "One reaction of two uncharged molecules in the gas. The first is a precursor for atomic layer or chemical vapour deposition, a fragment of one or the product of its earlier exchanges, and the other a co-reactant, etchant, by-product or radical that it may meet. Such reactions run where doses overlap, and are only analogues of those on a surface. The reaction was listed by rule, so the same pair may react faster in another way, and its molecules may never have been made. Each is taken as a monomer, though some, such as BH3 and many of Al's, dimerise. Formulas show which atoms are joined, and no multiple bonds.", "method": {"program": "PySCF 2.15.1, in Gaussian basis sets with density fitting. Elements beyond Kr have scalar-relativistic core potentials, and lighter ones no relativity.", "search": "The learned potential OrbMol-v2 searched each molecule's shapes, conformers and spins. It sought the path from random guesses with the bonds half made, and by drawing the free molecules together, and followed each saddle down on both sides. Isomers of one complex are taken to interconvert freely.", "structures": "The lowest few forms of each molecule and the lowest path's saddles were relaxed in ωB97X-D3(BJ), in def2-TZVP with def2-SVP on C and H. So were that path's intermediates, and the reactants' complex and the deepest one where the potential binds them by over 34 kJ/mol, in one whole spin. That functional also gave the harmonic vibrations (by finite differences), the dipoles, the Mayer bond orders and the Hirshfeld charges, whose free atoms are spherical, spin-restricted Hartree–Fock ones.", "energies": "Single points on those structures in def2-TZVPD, with no counterpoise correction. ωB97M-V is the main method, and each molecule has the spin that is lowest in it. Open shells are unrestricted, and so is a singlet saddle, pair's complex or molecule with a partly filled d shell, where ωB97X-D3(BJ) finds that lower. Those states were tested for stability only in that functional, from which the others start. The d⁰ molecules of Cr, Ru and Os were tested too, unless a doubt says otherwise, but are taken as open shells only where all four functionals prefer that by 8 kJ/mol or more, since exact exchange favours it. Other singlet molecules are restricted and untested. r²SCAN has no exact exchange, and usually puts barriers too low. Spin–orbit coupling is left out, but for the levels of free O, OH and halogen atoms, which are from separate first-order PBE0 runs in our DFT code.", "CCSD(T)": "On restricted Hartree–Fock orbitals with a frozen core, in def2-TZVPP, plus MP2's change on going to def2-QZVPP. It isn't extrapolated to a complete basis. Transition metals' outer s and p shells, and the d shells of Ga to Br and In to I, are correlated in these valence bases with no counterpoise correction, which overbinds their saddles and complexes (by up to 26 kJ/mol, or 39%, in a few tests in MP2).", "thermal_terms": "Ideal gases at 1 bar, of rigid rotors with unscaled harmonic vibrations, each in one conformer. The entropy of modes under about 100 cm⁻¹ is damped by Grimme's formula. All the methods share these terms.", "rates": "Transition-state theory from the free reactants over each saddle, with Eckart's tunnelling. That is in series with their meeting, as hard spheres 5 Å across, and with the products' parting, by detailed balance with such a meeting (or for a single product, with its falling apart at kT/h). They're forward rates, in the limit of high pressure, with any complex in a steady state. An error of 10 kJ/mol changes one eightfold at 300 °C. The shared entropies' error can be tenfold too, and isn't in the spread."}, "known_errors": ["Against measurements on small molecules, ωB97M-V missed three of our five marks. Its reaction enthalpies are off by 7 kJ/mol on average (8%) in 27 cases with no transition metal, which passed, and by 20 (24%) in 14 with one, which missed. Its 16 rates of abstraction are off threefold on average, which passed. Its 12 other rates are off twentyfold, and their changes between like cases by 106%, which missed. The worst are its only two of transition metals: Ti(NMe2)4 with NH3 is ten million times too slow, for no known reason, and Fe(CO)4 with H2, which changes spin, 20,000 times too fast. Its 20 activation energies are off by 7 kJ/mol (42%), which missed. In that order CCSD(T), which lacks that Ti case, is off by 6%, 16%, elevenfold, eightfold and 21%. Four more cases have no calculated rate. Nearly all the rates are of silanes and germanes, and none is of Mo, W, Ru, Rh or Ir, nor of an exchange between centres, a silylation, an addition to an oxo or a transfer of O.", "In 47 random cases with a rate, most of them small, a separate search from other random starts gave one over ten times higher in 1 (2%), by 300,000 times, and over ten times lower in 2.", "DFT refines only the potential's lowest saddle for a stage, unless that fails. "], "molecules": {"SiCl3CH2CH3": {"spin": "singlet", "reacting_bonds": ["Si–Cl 2.04 Å, order 1.21"], "charges_e": ["Si +0.36"], "dipole_D": 2.16, "symmetry_number": 1}, "Zn(C2H5)2": {"spin": "singlet", "reacting_bonds": ["Zn–C 1.96 Å, order 0.97"], "charges_e": ["Zn +0.48"], "dipole_D": 0.13, "symmetry_number": 2}, "SiCl2(CH2CH3)2": {"spin": "singlet", "reacting_bonds": ["Si–C 1.85 Å, order 1.12"], "charges_e": ["Si +0.37"], "dipole_D": 2.41, "symmetry_number": 2}, "Zn(C2H5)Cl": {"spin": "singlet", "reacting_bonds": ["Zn–Cl 2.11 Å, order 1.02"], "charges_e": ["Zn +0.50"], "dipole_D": 2.61, "symmetry_number": 1}}, "reaction_enthalpy_at_298_K_kJ_mol": {"ωB97M-V": -86.0, "PW6B95-D3(BJ)": -86.1, "PBE0-D3(BJ)": -86.7, "r²SCAN-D4": -83.9, "CCSD(T)": -82.5, "range": "4.2 kJ/mol, 5% of their mean size", "signs": "agree"}, "of_which_zero_point_kJ_mol": 3.6, "reaction_entropy_at_298_K_J_mol_K": -17.4, "ωB97M-V_reaction_free_energy_at_1_bar_kJ_mol": {"100 °C": -79.6, "200 °C": -77.9, "300 °C": -76.1, "400 °C": -74.4}, "paths": [{"whole_spin": "singlet", "tries": 208, "path": "The lowest found. A lower one may exist.", "stages": [{"saddle_between": "the reactants' complex and the products' complex, by descents on the potential, whose saddle is like this one", "imaginary_mode_cm-1": "156i", "enthalpy_over_the_free_reactants_at_298_K_kJ_mol": {"ωB97M-V": 89.9, "PW6B95-D3(BJ)": 79.9, "PBE0-D3(BJ)": 84.3, "r²SCAN-D4": 86.1, "range": "10.0 kJ/mol, 12% of their mean size", "signs": "agree"}, "of_which_zero_point_kJ_mol": 5.1, "entropy_at_298_K_J_mol_K": -204.9, "parting": ["Si–Cl 2.14 Å, order 0.95", "Zn–C 2.10 Å, order 0.54"], "forming": ["Si–C 2.31 Å, order 0.52", "Zn–Cl 2.58 Å, order 0.29"], "other_bonds_between_the_two": ["Si–Zn 2.69 Å, order 0.12", "Cl–Zn 2.59 Å, order 0.27"], "charge_on_the_first_reactants_atoms_e": -0.11, "structure_Å": "C 0.00 0.00 0.00; H 0.28 -0.88 -0.60; H 0.20 0.90 -0.60; H 0.67 0.03 0.88; C -1.47 -0.08 0.44; H -1.74 0.79 1.05; H -1.64 -0.99 1.04; Si -2.57 -0.26 -1.06; Cl -1.93 0.14 -3.06; Cl -4.67 -0.55 -0.88; Cl -2.21 -2.35 -1.32; Zn -4.13 1.39 -2.51; C -5.47 1.69 -3.90; H -5.05 2.38 -4.65; H -6.33 2.22 -3.45; C -5.92 0.38 -4.56; H -6.36 -0.31 -3.82; H -6.69 0.56 -5.33; H -5.08 -0.14 -5.04; C -2.90 2.03 -0.93; H -2.96 2.87 -1.66; H -1.82 2.04 -0.77; C -3.69 2.42 0.32; H -3.28 3.31 0.82; H -3.73 1.60 1.05; H -4.74 2.65 0.07"}], "lowest_complexes_found": [{"what": "the products' complex", "enthalpy_over_the_free_reactants_at_298_K_kJ_mol": {"ωB97M-V": -114.6, "PW6B95-D3(BJ)": -115.6, "PBE0-D3(BJ)": -114.1, "r²SCAN-D4": -111.2, "range": "4.4 kJ/mol, 4% of their mean size", "signs": "agree"}, "entropy_at_298_K_J_mol_K": -177.6, "parting": ["Si–Cl 3.96 Å, order 0.00", "Zn–C 4.37 Å, order 0.00"], "forming": ["Si–C 1.84 Å, order 1.17", "Zn–Cl 2.14 Å, order 0.95"], "charge_on_the_first_reactants_atoms_e": -0.16}]}], "rates": {"°C": [100, 200, 300, 400], "log10_rate_constant_cm3_per_molecule_and_s": {"ωB97M-V": [-29.8, -27.0, -25.1, -23.8], "PW6B95-D3(BJ)": [-28.4, -25.9, -24.2, -23.0], "PBE0-D3(BJ)": [-29.0, -26.4, -24.6, -23.4], "r²SCAN-D4": [-29.2, -26.5, -24.8, -23.5], "range": [1.4, 1.1, 0.9, 0.8]}, "ωB97M-V_log10_chance_per_collision": [-20.2, -17.4, -15.6, -14.3], "ωB97M-V_limited_at_300_°C_by": "a saddle", "ωB97M-V_tunnelling_factor_at_the_highest_saddle": [1.0, 1.0, 1.0, 1.0]}, "run_times": ["search over shapes, conformers and spins, with the learned potential OrbMol-v2, 4 runs (9 to 17 atoms): 16 to 45 s each on 4 vCPUs (AMD EPYC).", "ωB97X-D3(BJ) relaxations and vibrations, and single points in four functionals, in PySCF, 3 runs (11 to 17 atoms): 303 to 1,098 s each on 8 vCPUs (AMD EPYC).", "ωB97X-D3(BJ) relaxations and vibrations, and single points in four functionals, in PySCF (9 atoms): 205 s on 4 vCPUs (AMD EPYC).", "search for a reaction's path, with the learned potential OrbMol-v2, 2 runs (26 atoms): 1,132 to 1,319 s each on 16 vCPUs (AMD EPYC).", "ωB97X-D3(BJ) saddle search and vibrations, and single points in four functionals, in PySCF (26 atoms): 3,273 s on 16 vCPUs (AMD EPYC).", "ωB97X-D3(BJ) relaxation of a complex, its vibrations, and single points in four functionals, in PySCF (26 atoms): 3,853 s on 16 vCPUs (AMD EPYC).", "CCSD(T) in a triple-zeta basis, and MP2 in that and a quadruple-zeta one, in PySCF, 3 runs (11 to 17 atoms): 678 to 2,307 s each on 16 vCPUs (AMD EPYC).", "CCSD(T) in a triple-zeta basis, and MP2 in that and a quadruple-zeta one, in PySCF (9 atoms): 350 s on 8 vCPUs (AMD EPYC)."]}